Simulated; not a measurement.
{"material": "P-3m1 HfS₂(0001) on Fm-3m Mg₂Ge(110)", "family": "junctions of semiconductors and insulators", "design": {"substrate": "Mg2Ge", "film": "HfS2", "fit": 1}, "method": "One abrupt interface between two stoichiometric slabs in vacuum, at 0 K, with the film strained to the substrate. Indices are on the axes of each space group's standard setting. Each crystal was relaxed beforehand in r²SCAN+rVV10 in VASP. The learned potential PET-MAD ranked its faces and endings, and with D3 chose the arrangement, and but for magnetic metals and some other magnets set the film's thinning and inner displacements and each slab's far face, which DFT holds as they are. r²SCAN+rVV10 in our DFT code (PAW, 480 eV, dipole correction) relaxed up to 6 Å on each side of the interface, and the same atoms of each slab alone, for up to three pairs of endings. The values are those of the pair with the highest work of separation less the cost of its two cuts, which is the potential's less what the bare slabs gain in DFT. Band edges are those of the unstrained bulk crystals in HSE06, plus any spin–orbit shift from r²SCAN in VASP, lined up by the atoms' potentials in each slab's middle, and followed to the interface along any field there.", "check_against_measurements": {"summary": "The valence offsets were compared with published measurements on 103 pairs, whatever face was measured, and the conduction offsets on 40, many of them derived from measured gaps. They were 0.91 and 0.93 eV off (root mean square). Half of the valence offsets were within 0.38 eV, but 19 missed by over 1 eV, and the worst by 3.9 eV. Sorted afterwards, those with a face that is said to be made neutral by a partly filled plane, or with a warning of a field, did no better than predicting no change, and those with a gap of over 6 eV were about 1.2 eV off. The work and the dipole are unchecked. About a fifth of the library was added after this comparison: most of its magnets, ordered alloys and semimetals, every crystal of over 24 atoms, and those with Pr, Nd or a noble gas.", "properties": {"valence offset": {"bar": "missed, with a mean error in a change of 0.92 eV, against a bar of 0.35 and 1.76 for predicting no change", "least_change_taken_as_resolved": "0.95 eV"}, "conduction offset": {"bar": "missed, with a mean error in a change of 0.70 eV, against a bar of 0.35 and 1.42 for predicting no change", "least_change_taken_as_resolved": "0.95 eV"}}}, "known_limit": "Our DFT code often warns that a k-mesh, which is shifted off Γ, lacks the crystal's symmetry. For 107 bulk crystals with that warning, the HSE06 gaps were within 0.1 eV of VASP's. Its effect on the slabs is untested.", "warnings": ["Nothing tests how far the two crystals would react in time, or whether this interface could be grown. Other faces, endings or oxygen contents can give very different values."], "caution": "Some of these results are doubtful; see the notes after them.", "substrate": {"formula": "Mg2Ge", "space_group": "Fm-3m", "lattice_lengths_A": [6.343, 6.343, 6.343], "face": "(110)", "cells_in_the_ending": 1, "outer_planes_before_relaxing": "Mg₂Ge, Mg₂Ge at 2.2 Å", "on_the_relaxed_bare_face": "each element's outermost atom lies at a depth of 0.0 Å for Ge and 0.1 Å for Mg", "hse06_gap_eV": 0.42, "r2scan_rvv10_gap_without_spin_orbit_coupling_eV": 0.39, "spin_orbit_coupling_included": true, "bare_ionisation_energy_eV": 4.11, "bare_electron_affinity_eV": 3.69}, "film": {"formula": "HfS2", "space_group": "P-3m1", "lattice_lengths_A": [3.63, 3.63, 5.885], "face": "(0001)", "cells_in_the_ending": 1, "outer_planes_before_relaxing": "S, Hf at 1.4 Å, S at 2.9 Å", "on_the_relaxed_bare_face": "each element's outermost atom lies at a depth of 0.0 Å for S and 1.4 Å for Hf", "note": "The lattice lengths are the unstrained crystal's, and the bare levels the strained film's.", "hse06_gap_eV": 1.85, "r2scan_rvv10_gap_without_spin_orbit_coupling_eV": 1.33, "spin_orbit_coupling_included": true, "bare_ionisation_energy_eV": 6.82, "bare_electron_affinity_eV": 4.98}, "fit": "10 cells of HfS₂(0001) on 4 of Mg₂Ge(110), with [1-100] along [001], in 113.8 Å² and 240 atoms; the film is strained by +0.9% and −1.2% in the plane and +0.4% along its normal", "values": {"valence_offset_eV": -1.6, "conduction_offset_eV": -0.17, "work_of_separation_J_per_m2": 0.46, "shortest_distance_across_A": 2.61, "interface_dipole_eV": 1.11, "alignment": "staggered (type II), with the lower conduction edge in HfS₂ and the higher valence edge in Mg₂Ge"}, "standard_errors": {"valence_offset_eV": 0.2, "conduction_offset_eV": 0.2, "interface_dipole_eV": 0.2}, "definitions": {"valence_offset_eV": "The film's valence edge less the substrate's.", "conduction_offset_eV": "The film's conduction edge less the substrate's.", "work_of_separation_J_per_m2": "The energy to part the interface into two relaxed slabs, with the film still strained.", "shortest_distance_across_A": "The shortest distance between an atom of the substrate and one of the film.", "interface_dipole_eV": "How far joining raises the film's levels against the substrate's, from where a common vacuum level puts them.", "standard_errors": "Rough allowances for tied endings, a field in a slab, charge in r²SCAN's bands or a semimetal's gap on the k-mesh. They aren't statistical, and leave out the method's own error."}, "search": ["the learned potential PET-MAD, with D3's dispersion, relaxed 32 placings, and has a work of separation of 0.61 J/m² for this one", "Mg₂Ge ends, before relaxing and in one cell of its face, in Mg₂Ge, Mg₂Ge at 2.2 Å", "HfS₂ ends, before relaxing and in one cell of its face, in S, Hf at 1.4 Å, S at 2.9 Å"], "other_endings": [], "bonding": "shortest distance across 2.61 Å (S–Mg, the film's atom first); contacts within 1.17 times their covalent radii and 0.7 Å of both atoms' shortest: S–Mg 5.3 per nm² at 2.61–2.76 Å", "structure": {"cell_A": [[0.0, 6.342, 0.0], [-17.939, 0.0, 0.0], [0.0, 0.0, 57.6]], "symbols": "Mg Mg Ge Mg Mg Ge Mg Mg Ge Mg Mg Ge Mg Mg Ge Mg Mg Ge Mg Mg Ge Mg Mg Ge Mg Mg Ge Mg Mg Ge Mg Mg Ge Mg Mg Ge Mg Mg Ge Mg Mg Ge Mg Mg Ge Mg Mg Ge Mg Mg Ge Mg Mg Ge Mg Mg Ge Mg Mg Ge Mg Mg Ge Mg Mg Ge Mg Mg Ge Mg Mg Ge Mg Mg Ge Mg Mg Ge Mg Mg Ge Mg Mg Ge Mg Mg Ge Mg Mg Ge Mg Mg Ge Mg Mg Ge Mg Mg Ge Mg Mg Ge Mg Mg Ge Mg Mg Ge Mg Mg Ge Mg Mg Ge Mg Mg Ge Mg Mg Ge S Hf S S Hf S S Hf S S Hf S S Hf S S Hf S S Hf S S Hf S S Hf S S Hf S S Hf S S Hf S S Hf S S Hf S S Hf S S Hf S S Hf S S Hf S S Hf S S Hf S S Hf S S Hf S S Hf S S Hf S S Hf S S Hf S S Hf S S Hf S S Hf S S Hf S S Hf S S Hf S S Hf S S Hf S S Hf S S Hf S S Hf S S Hf S S Hf S S Hf S", "substrate_atoms": 120, "positions_from_the_learned_potential_A": [[-13.45, 4.63, 7.16], [-13.45, 1.71, 7.16], [-11.21, 3.17, 7.07], [-11.21, 1.61, 9.32], [-11.21, 4.73, 9.32], [-13.45, 0.0, 9.28], [-13.45, 4.76, 11.58], [-13.45, 1.59, 11.58], [-11.21, 3.17, 11.58], [-11.21, 1.59, 13.82], [-11.21, 4.76, 13.82], [-13.45, 0.0, 13.82], [-13.45, 4.76, 16.07], [-13.45, 1.59, 16.07], [-11.21, 3.17, 16.07], [-11.21, 1.59, 18.31], [-11.21, 4.76, 18.31], [-13.45, 0.0, 18.31], [-13.45, 4.76, 20.55], [-13.45, 1.59, 20.55], [-11.21, 3.17, 20.55], [-11.21, 1.58, 22.82], [-11.22, 4.76, 22.82], [-13.46, 0.01, 22.75], [-13.45, 4.8, 25.04], [-13.45, 1.63, 25.02], [-11.22, 3.16, 25.15], [-11.14, 1.46, 27.4], [-11.3, 4.87, 27.39], [-13.45, 0.07, 27.12], [-8.97, 4.63, 7.16], [-8.97, 1.71, 7.16], [-6.73, 3.17, 7.07], [-6.73, 1.61, 9.32], [-6.73, 4.73, 9.32], [-8.97, 0.0, 9.28], [-8.97, 4.76, 11.58], [-8.97, 1.59, 11.58], [-6.73, 3.17, 11.58], [-6.73, 1.59, 13.82], [-6.73, 4.76, 13.82], [-8.97, 0.0, 13.82], [-8.97, 4.76, 16.07], [-8.97, 1.59, 16.07], [-6.73, 3.17, 16.07], [-6.73, 1.59, 18.31], [-6.73, 4.76, 18.31], [-8.97, 0.0, 18.31], [-8.97, 4.76, 20.55], [-8.97, 1.59, 20.55], [-6.73, 3.17, 20.55], [-6.73, 1.56, 22.81], [-6.73, 4.74, 22.82], [-8.97, 6.33, 22.74], [-8.98, 4.71, 25.02], [-8.98, 1.53, 25.04], [-6.73, 3.1, 25.12], [-6.74, 1.41, 27.41], [-6.73, 4.83, 27.22], [-8.98, 6.26, 27.11], [-4.48, 4.63, 7.16], [-4.48, 1.71, 7.16], [-2.24, 3.17, 7.07], [-2.24, 1.61, 9.32], [-2.24, 4.73, 9.32], [-4.48, 0.0, 9.28], [-4.48, 4.76, 11.58], [-4.48, 1.59, 11.58], [-2.24, 3.17, 11.58], [-2.24, 1.59, 13.82], [-2.24, 4.76, 13.82], [-4.48, 0.0, 13.82], [-4.48, 4.76, 16.07], [-4.48, 1.59, 16.07], [-2.24, 3.17, 16.07], [-2.24, 1.59, 18.31], [-2.24, 4.76, 18.31], [-4.48, 0.0, 18.31], [-4.48, 4.76, 20.55], [-4.48, 1.59, 20.55], [-2.24, 3.17, 20.55], [-2.25, 1.58, 22.82], [-2.24, 4.76, 22.82], [-4.49, 6.33, 22.74], [-4.48, 4.72, 25.02], [-4.48, 1.54, 25.04], [-2.25, 3.17, 25.15], [-2.34, 1.47, 27.39], [-2.18, 4.87, 27.39], [-4.49, 6.27, 27.11], [-17.94, 4.63, 7.16], [-17.94, 1.71, 7.16], [-15.7, 3.17, 7.07], [-15.7, 1.61, 9.32], [-15.7, 4.73, 9.32], [-17.94, 0.0, 9.28], [0.0, 4.76, 11.58], [0.0, 1.59, 11.58], [-15.7, 3.17, 11.58], [-15.7, 1.59, 13.82], [-15.7, 4.76, 13.82], [0.0, 0.0, 13.82], [0.0, 4.76, 16.07], [0.0, 1.59, 16.07], [-15.7, 3.17, 16.07], [-15.7, 1.59, 18.31], [-15.7, 4.76, 18.31], [0.0, 0.0, 18.31], [0.0, 4.76, 20.55], [0.0, 1.59, 20.55], [-15.7, 3.17, 20.55], [-15.7, 1.6, 22.82], [-15.7, 4.78, 22.81], [-0.0, 0.01, 22.75], [-0.01, 4.81, 25.05], [-0.01, 1.63, 25.02], [-15.7, 3.24, 25.12], [-15.7, 1.5, 27.23], [-15.71, 4.92, 27.41], [-0.01, 0.08, 27.12], [-1.4, 0.58, 50.53], [-17.55, 5.85, 49.09], [-17.55, 1.62, 47.66], [-1.4, 0.56, 44.65], [-17.54, 5.84, 43.21], [-17.54, 1.6, 41.77], [-1.4, 0.56, 38.74], [-17.54, 5.84, 37.3], [-17.54, 1.6, 35.86], [-1.41, 0.51, 32.91], [-17.55, 5.82, 31.48], [-17.51, 1.59, 30.07], [-4.99, 0.58, 50.53], [-3.2, 5.85, 49.09], [-3.2, 1.62, 47.66], [-4.99, 0.56, 44.65], [-3.19, 5.84, 43.21], [-3.19, 1.6, 41.77], [-4.99, 0.56, 38.74], [-3.19, 5.84, 37.3], [-3.19, 1.6, 35.86], [-4.98, 0.54, 32.9], [-3.21, 5.79, 31.49], [-3.15, 1.6, 30.0], [-3.19, 3.76, 50.53], [-1.4, 2.68, 49.09], [-1.4, 4.79, 47.66], [-3.19, 3.73, 44.65], [-1.4, 2.67, 43.21], [-1.4, 4.77, 41.77], [-3.19, 3.73, 38.74], [-1.4, 2.67, 37.3], [-1.4, 4.77, 35.86], [-3.18, 3.71, 32.93], [-1.37, 2.63, 31.53], [-1.43, 4.71, 29.99], [-8.58, 0.58, 50.53], [-6.79, 5.85, 49.09], [-6.78, 1.62, 47.66], [-8.57, 0.56, 44.65], [-6.78, 5.84, 43.21], [-6.78, 1.6, 41.77], [-8.57, 0.56, 38.74], [-6.78, 5.84, 37.3], [-6.78, 1.6, 35.86], [-8.58, 0.54, 32.91], [-6.78, 5.78, 31.52], [-6.78, 1.6, 30.01], [-6.78, 3.76, 50.53], [-4.99, 2.68, 49.09], [-4.99, 4.79, 47.66], [-6.78, 3.73, 44.65], [-4.99, 2.67, 43.21], [-4.99, 4.77, 41.77], [-6.78, 3.73, 38.74], [-4.99, 2.67, 37.3], [-4.99, 4.77, 35.86], [-6.78, 3.68, 32.93], [-4.96, 2.66, 31.5], [-5.01, 4.73, 30.03], [-12.16, 0.58, 50.53], [-10.37, 5.85, 49.09], [-10.37, 1.62, 47.66], [-12.16, 0.56, 44.65], [-10.37, 5.84, 43.21], [-10.37, 1.6, 41.77], [-12.16, 0.56, 38.74], [-10.37, 5.84, 37.3], [-10.37, 1.6, 35.86], [-12.15, 0.51, 32.91], [-10.34, 5.79, 31.5], [-10.4, 1.6, 30.0], [-10.37, 3.76, 50.53], [-8.58, 2.68, 49.09], [-8.58, 4.79, 47.66], [-10.37, 3.73, 44.65], [-8.57, 2.67, 43.21], [-8.57, 4.77, 41.77], [-10.37, 3.73, 38.74], [-8.57, 2.67, 37.3], [-8.57, 4.77, 35.86], [-10.37, 3.71, 32.93], [-8.59, 2.66, 31.5], [-8.55, 4.73, 30.04], [-15.75, 0.58, 50.53], [-13.96, 5.85, 49.09], [-13.96, 1.62, 47.66], [-15.75, 0.56, 44.65], [-13.96, 5.84, 43.21], [-13.96, 1.6, 41.77], [-15.75, 0.56, 38.74], [-13.96, 5.84, 37.3], [-13.96, 1.6, 35.86], [-15.75, 0.48, 32.92], [-13.94, 5.82, 31.48], [-13.98, 1.6, 30.06], [-13.96, 3.76, 50.53], [-12.17, 2.68, 49.09], [-12.17, 4.79, 47.66], [-13.96, 3.73, 44.65], [-12.16, 2.67, 43.21], [-12.16, 4.77, 41.77], [-13.96, 3.73, 38.74], [-12.16, 2.67, 37.3], [-12.16, 4.77, 35.86], [-13.95, 3.74, 32.94], [-12.19, 2.64, 31.53], [-12.12, 4.7, 29.99], [-17.55, 3.76, 50.53], [-15.76, 2.68, 49.09], [-15.75, 4.79, 47.66], [-17.54, 3.73, 44.65], [-15.75, 2.67, 43.21], [-15.75, 4.77, 41.77], [-17.54, 3.73, 38.74], [-15.75, 2.67, 37.3], [-15.75, 4.77, 35.86], [-17.55, 3.75, 32.94], [-15.75, 2.62, 31.58], [-15.75, 4.7, 30.01]], "relaxed_positions_A": [[-13.45, 4.63, 7.16], [-13.45, 1.71, 7.16], [-11.21, 3.17, 7.07], [-11.21, 1.61, 9.32], [-11.21, 4.73, 9.32], [-13.45, 0.0, 9.28], [-13.45, 4.76, 11.58], [-13.45, 1.59, 11.58], [-11.21, 3.17, 11.58], [-11.21, 1.59, 13.82], [-11.21, 4.76, 13.82], [-13.45, 0.0, 13.82], [-13.45, 4.76, 16.07], [-13.45, 1.59, 16.07], [-11.21, 3.17, 16.07], [-11.21, 1.59, 18.31], [-11.21, 4.76, 18.31], [-13.45, 0.0, 18.31], [-13.45, 4.76, 20.55], [-13.45, 1.59, 20.55], [-11.21, 3.17, 20.55], [-11.21, 1.58, 22.82], [-11.22, 4.76, 22.82], [-13.46, 0.0, 22.75], [-13.45, 4.79, 25.05], [-13.44, 1.6, 25.03], [-11.21, 3.16, 25.15], [-11.14, 1.45, 27.4], [-11.29, 4.86, 27.38], [-13.46, 0.05, 27.15], [-8.97, 4.63, 7.16], [-8.97, 1.71, 7.16], [-6.73, 3.17, 7.07], [-6.73, 1.61, 9.32], [-6.73, 4.73, 9.32], [-8.97, 0.0, 9.28], [-8.97, 4.76, 11.58], [-8.97, 1.59, 11.58], [-6.73, 3.17, 11.58], [-6.73, 1.59, 13.82], [-6.73, 4.76, 13.82], [-8.97, 0.0, 13.82], [-8.97, 4.76, 16.07], [-8.97, 1.59, 16.07], [-6.73, 3.17, 16.07], [-6.73, 1.59, 18.31], [-6.73, 4.76, 18.31], [-8.97, 0.0, 18.31], [-8.97, 4.76, 20.55], [-8.97, 1.59, 20.55], [-6.73, 3.17, 20.55], [-6.73, 1.56, 22.81], [-6.73, 4.74, 22.82], [-8.97, 6.33, 22.75], [-8.98, 4.71, 25.02], [-8.97, 1.52, 25.05], [-6.73, 3.1, 25.11], [-6.74, 1.41, 27.39], [-6.73, 4.82, 27.21], [-8.97, 6.25, 27.15], [-4.48, 4.63, 7.16], [-4.48, 1.71, 7.16], [-2.24, 3.17, 7.07], [-2.24, 1.61, 9.32], [-2.24, 4.73, 9.32], [-4.48, 0.0, 9.28], [-4.48, 4.76, 11.58], [-4.48, 1.59, 11.58], [-2.24, 3.17, 11.58], [-2.24, 1.59, 13.82], [-2.24, 4.76, 13.82], [-4.48, 0.0, 13.82], [-4.48, 4.76, 16.07], [-4.48, 1.59, 16.07], [-2.24, 3.17, 16.07], [-2.24, 1.59, 18.31], [-2.24, 4.76, 18.31], [-4.48, 0.0, 18.31], [-4.48, 4.76, 20.55], [-4.48, 1.59, 20.55], [-2.24, 3.17, 20.55], [-2.25, 1.58, 22.82], [-2.24, 4.76, 22.82], [-4.48, 6.33, 22.75], [-4.48, 4.71, 25.02], [-4.49, 1.53, 25.04], [-2.25, 3.17, 25.15], [-2.32, 1.46, 27.4], [-2.18, 4.86, 27.38], [-4.49, 6.26, 27.15], [-17.94, 4.63, 7.16], [-17.94, 1.71, 7.16], [-15.7, 3.17, 7.07], [-15.7, 1.61, 9.32], [-15.7, 4.73, 9.32], [-17.94, 0.0, 9.28], [0.0, 4.76, 11.58], [0.0, 1.59, 11.58], [-15.7, 3.17, 11.58], [-15.7, 1.59, 13.82], [-15.7, 4.76, 13.82], [0.0, 0.0, 13.82], [0.0, 4.76, 16.07], [0.0, 1.59, 16.07], [-15.7, 3.17, 16.07], [-15.7, 1.59, 18.31], [-15.7, 4.76, 18.31], [0.0, 0.0, 18.31], [0.0, 4.76, 20.55], [0.0, 1.59, 20.55], [-15.7, 3.17, 20.55], [-15.7, 1.59, 22.83], [-15.7, 4.77, 22.81], [-0.0, 0.01, 22.75], [-0.01, 4.8, 25.05], [-0.02, 1.61, 25.03], [-15.7, 3.22, 25.12], [-15.7, 1.5, 27.24], [-15.71, 4.91, 27.4], [-0.01, 0.06, 27.16], [-1.4, 0.6, 50.61], [-17.55, 5.87, 49.17], [-17.54, 1.64, 47.73], [-1.4, 0.58, 44.72], [-17.54, 5.86, 43.28], [-17.54, 1.62, 41.84], [-1.4, 0.58, 38.81], [-17.54, 5.86, 37.37], [-17.54, 1.62, 35.93], [-1.41, 0.53, 32.93], [-17.56, 5.83, 31.5], [-17.53, 1.6, 30.08], [-4.98, 0.6, 50.61], [-3.19, 5.87, 49.17], [-3.19, 1.64, 47.73], [-4.98, 0.58, 44.72], [-3.19, 5.86, 43.28], [-3.19, 1.62, 41.84], [-4.98, 0.58, 38.81], [-3.19, 5.86, 37.37], [-3.19, 1.62, 35.93], [-4.98, 0.57, 32.92], [-3.22, 5.8, 31.51], [-3.16, 1.61, 30.0], [-3.19, 3.77, 50.61], [-1.4, 2.7, 49.17], [-1.4, 4.81, 47.73], [-3.19, 3.75, 44.72], [-1.4, 2.69, 43.28], [-1.4, 4.79, 41.84], [-3.19, 3.75, 38.81], [-1.4, 2.69, 37.37], [-1.4, 4.79, 35.93], [-3.19, 3.72, 32.94], [-1.38, 2.64, 31.54], [-1.42, 4.73, 30.01], [-8.57, 0.6, 50.61], [-6.78, 5.87, 49.17], [-6.78, 1.64, 47.73], [-8.57, 0.58, 44.72], [-6.78, 5.86, 43.28], [-6.78, 1.62, 41.84], [-8.57, 0.58, 38.81], [-6.78, 5.86, 37.37], [-6.78, 1.62, 35.93], [-8.57, 0.57, 32.92], [-6.78, 5.79, 31.53], [-6.78, 1.6, 29.99], [-6.78, 3.77, 50.61], [-4.99, 2.7, 49.17], [-4.99, 4.81, 47.73], [-6.78, 3.75, 44.72], [-4.98, 2.69, 43.28], [-4.98, 4.79, 41.84], [-6.78, 3.75, 38.81], [-4.98, 2.69, 37.37], [-4.98, 4.79, 35.93], [-6.78, 3.69, 32.94], [-4.98, 2.68, 31.48], [-5.0, 4.77, 30.04], [-12.16, 0.6, 50.61], [-10.37, 5.87, 49.17], [-10.37, 1.64, 47.73], [-12.16, 0.58, 44.72], [-10.37, 5.86, 43.28], [-10.37, 1.62, 41.84], [-12.16, 0.58, 38.81], [-10.37, 5.86, 37.37], [-10.37, 1.62, 35.93], [-12.15, 0.53, 32.93], [-10.34, 5.8, 31.51], [-10.4, 1.6, 30.0], [-10.37, 3.77, 50.61], [-8.58, 2.7, 49.17], [-8.57, 4.81, 47.73], [-10.37, 3.75, 44.72], [-8.57, 2.69, 43.28], [-8.57, 4.79, 41.84], [-10.37, 3.75, 38.81], [-8.57, 2.69, 37.37], [-8.57, 4.79, 35.93], [-10.37, 3.72, 32.95], [-8.58, 2.68, 31.49], [-8.56, 4.77, 30.04], [-15.75, 0.6, 50.61], [-13.96, 5.87, 49.17], [-13.96, 1.64, 47.73], [-15.75, 0.58, 44.72], [-13.95, 5.86, 43.28], [-13.95, 1.62, 41.84], [-15.75, 0.58, 38.81], [-13.95, 5.86, 37.37], [-13.95, 1.62, 35.93], [-15.75, 0.5, 32.94], [-13.94, 5.83, 31.5], [-13.97, 1.6, 30.07], [-13.95, 3.77, 50.61], [-12.16, 2.7, 49.17], [-12.16, 4.81, 47.73], [-13.95, 3.75, 44.72], [-12.16, 2.69, 43.28], [-12.16, 4.79, 41.84], [-13.95, 3.75, 38.81], [-12.16, 2.69, 37.37], [-12.16, 4.79, 35.93], [-13.95, 3.75, 32.94], [-12.17, 2.64, 31.53], [-12.13, 4.73, 30.01], [-17.54, 3.77, 50.61], [-15.75, 2.7, 49.17], [-15.75, 4.81, 47.73], [-17.54, 3.75, 44.72], [-15.75, 2.69, 43.28], [-15.75, 4.79, 41.84], [-17.54, 3.75, 38.81], [-15.75, 2.69, 37.37], [-15.75, 4.79, 35.93], [-17.55, 3.75, 32.95], [-15.75, 2.62, 31.57], [-15.75, 4.71, 30.02]], "largest_force_eV_per_A": 0.035}, "notes_on_the_results": {"warnings": ["In r²SCAN's narrower gaps the two crystals' bands overlap, so charge that passes between them may make the offsets too small."]}, "run_times": ["structure search with the learned potential PET-MAD and D3 (240 atoms): 174 s on 16 vCPUs (Intel Xeon).", "r²SCAN+rVV10 potentials and edges of a bulk crystal in our DFT code, 2 runs (3 atoms): 4 to 5 s each on 16 vCPUs (AMD EPYC).", "HSE06 band edges of a bulk crystal in our DFT code, 2 runs (3 atoms): 8 to 9 s each on 16 vCPUs (AMD EPYC).", "r²SCAN+rVV10 relaxation of a slab in our DFT code (240 atoms): 1,481 s on 60 vCPUs (Intel Xeon).", "r²SCAN+rVV10 single point of a slab in our DFT code (240 atoms): 759 s on 60 vCPUs (Intel Xeon).", "r²SCAN+rVV10 relaxation of a slab in our DFT code, 2 runs (120 atoms): 70 to 147 s each on 16 vCPUs (AMD EPYC).", "r²SCAN+rVV10 single point of a slab in our DFT code, 2 runs (120 atoms): 51 to 80 s each on 16 vCPUs (AMD EPYC)."]}